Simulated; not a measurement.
{"title": "Diffusion of Zn through Ti₂N, as an interstitial", "series": ["Guests in Ti₂N, between the sites", "Zn in conducting nitrides, between the sites"], "method": "Plane-wave PAW DFT in our DFT code, in a neutral periodic cell of the ideal crystal, of fixed size, at 0 K, with no zero-point energy or spin–orbit coupling. The learned potential PET-MAD-S 1.6 proposed starting structures, and gives none of the values. r²SCAN relaxed them with quicker settings: a 2×2×2 k-mesh, a smearing of 0.2 eV, coarser grids, larger cores for a host's late metals, and plane waves that fade out around 390 eV. r²SCAN's energies are single points at those structures, on a 6×6×6 mesh (interpolated from a coarser one) with that cutoff at 510 eV and a search for lower electronic and magnetic states, and are extrapolated from a smearing of 0.1 eV to none. PBEsol, RPBE and optB86b-vdW gave single points on the coarse mesh, with spin only where r²SCAN has moments and with those structures stretched to each one's own lattice, and take r²SCAN's correction for the mesh.", "search": "The potential found 11 forms and tried 49 paths between them. r²SCAN then made 14 relaxations, screened the saddles that could matter by single points, and made 4 climbing-image elastic bands, from bent starts. No saddle's vibrations were calculated. The search lets the guest push out a host atom that stays near, but adds no other defect to the ideal crystal. This is diffusion through the perfect lattice, while in a real film grain boundaries are often much faster.", "definitions": "The migration barrier is the highest saddle of the lowest path found on which the guest can travel without end, over the defect's lowest form. The highest saddle over the guest's own element is the solution energy plus the barrier. The guest comes from hexagonal close-packed Zn. A relaxation volume is by how much the defect would swell the crystal at a fixed shape (which the bulk modulus also assumes), and directions are on the conventional cell's three axes.", "known_errors": "Interstitials' barriers in compounds haven't been checked against measurements. In tests, a final mesh 1.6 times as dense moved 9 barriers by 0.01 eV on average (0.4% of their size, and 0.03 eV at most), and 21 vacancies' formation energies by 0.03 eV on average (1.4% of their size, and 0.13 eV at most). Cells of twice the size moved 14 barriers by 0.09 eV on average (3.0% of their size, and 0.39 eV at most), and 12 vacancies' formation energies by 0.07 eV on average (2.3% of their size, and 0.29 eV at most). VASP in our DFT code's place moved 7 barriers by 0.01 eV on average (0.3% of their size, and 0.02 eV at most), and 4 vacancies' formation energies by 0.01 eV on average (0.3% of their size, and 0.02 eV at most). The search can miss a lower path or form. Of 53 routes that a test searched again, twice as hard and with other potentials, 4 ended with a saddle or a resting form over 0.1 eV lower, and 2 with one that much higher, by up to 23% of the barrier. ", "host": {"name": "Ti₂N", "structure": "anti-rutile", "space_group": "P4_2/mnm (136)", "r²SCAN lattice constants, Å": [4.935, 4.935, 3.023], "r²SCAN bulk modulus, GPa": 217, "supercell": "96 sites, at least 11.57 Å from their images", "formation energy, eV per atom": {"r²SCAN": -1.47, "PBEsol": -1.47, "RPBE": -1.18, "optB86b-vdW": -1.45}, "r²SCAN chemical potentials, in eV from the pure elements'": {"Ti-rich": {"Ti": 0.0, "N": -4.4}, "N-rich": {"Ti": -2.2, "N": 0.0}}}, "values": {"migration barrier, eV": {"r²SCAN": 0.09, "PBEsol": 0.11, "RPBE": 0.1, "optB86b-vdW": 0.1}, "solution energy, eV": {"r²SCAN": 3.98, "PBEsol": 3.81, "RPBE": 3.92, "optB86b-vdW": 3.69}, "highest saddle over the guest's own element, eV": {"r²SCAN": 4.07, "PBEsol": 3.92, "RPBE": 4.02, "optB86b-vdW": 3.79}, "directions": "That barrier is for travel along [0 0 1] or any equivalent.", "migration barrier in all three dimensions, eV": {"r²SCAN": 2.57, "PBEsol": 2.77, "RPBE": 2.35, "optB86b-vdW": 2.65}, "agreement": "r²SCAN, PBEsol, RPBE and optB86b-vdW put the migration barrier from 0.09 to 0.11 eV, a spread of 22% of r²SCAN's value."}, "rates": {"about": "Each is log₁₀ of a rate in s⁻¹, as ν exp(−E/kT) with that functional's energy. ν is 1.8 THz, the frequency in a sine-shaped well of the limiting hop's r²SCAN height, length and mass. That leaves out the entropy and the number of equivalent hops, which can add two or more decades, and an error of 0.1 eV is 0.75 decades at 400 °C. Where the barrier is under a few kT, this law doesn't hold.", "one interstitial's passages over the highest saddle": {"100 °C": {"r²SCAN": 11.0, "PBEsol": 10.8, "RPBE": 10.9, "optB86b-vdW": 10.9}, "400 °C": {"r²SCAN": 11.6, "PBEsol": 11.4, "RPBE": 11.5, "optB86b-vdW": 11.5}, "800 °C": {"r²SCAN": 11.8, "PBEsol": 11.7, "RPBE": 11.8, "optB86b-vdW": 11.8}}}, "the lowest form, in r²SCAN": {"form": "The guest lies off the sites, 1.93 Å from the nearest.", "guest's nearest atoms' distances, Å": {"Ti": [2.29, 2.29, 2.29, 2.29, 2.8, 2.8, 2.82, 2.82], "N": [2.65, 2.65, 2.66, 2.66]}, "guest's moment, μB": 0.0, "relaxation volume, Å³": 11.6, "atoms around the guest (x y z from it, Å)": "Ti -1.75 1.23 0.81; Ti 1.75 -1.23 0.80; Ti -1.23 -1.74 -0.82; Ti 1.23 1.74 -0.82; N 0.00 -2.55 0.74; N 0.00 2.55 0.74; N 2.55 0.00 -0.76; N -2.55 0.00 -0.76; Ti -0.97 -1.43 2.21; Ti 0.97 1.43 2.21; Ti -1.43 0.97 -2.22; Ti 1.43 -0.97 -2.22; N 2.50 -0.02 2.27; N -2.50 0.02 2.27; N 0.02 2.50 -2.28; N -0.02 -2.50 -2.28"}, "the highest saddle, in r²SCAN": {"on a hop in which": "the guest moves 1.5 Å", "guest's nearest atoms' distances, Å": {"Ti": [2.23, 2.23, 2.44, 2.44, 2.44, 2.44], "N": [2.51, 2.52]}, "guest's moment, μB": 0.0, "relaxation volume, Å³": 12.0, "atoms around the guest (x y z from it, Å)": "Ti 1.27 -1.83 0.00; Ti -1.28 1.83 0.00; Ti 1.54 1.10 -1.54; Ti 1.54 1.10 1.54; Ti -1.54 -1.09 -1.54; Ti -1.54 -1.09 1.54; N 2.51 -0.01 0.00; N -2.52 0.01 0.00; N 0.03 -2.54 -1.51; N 0.03 -2.54 1.51; N -0.03 2.54 -1.51; N -0.03 2.54 1.51; Ti 1.01 -1.49 -3.00; Ti 1.01 -1.49 3.00"}, "path": {"about": "Energies here are r²SCAN's with the quicker settings, over form A, which is the lowest with the final ones. These hops can be repeated without end, and each round advances the guest by 1.51 Å along [0 0 1] on average.", "forms": {"A": {"energy, eV": 0.0, "form": "The guest lies off the sites, 1.93 Å from the nearest."}}, "hops": [{"from": "A", "to": "A", "in which": "the guest moves 1.5 Å", "top, eV": 0.1}]}, "run_times": ["r²SCAN relaxation of the perfect supercell, in our DFT code (96 atoms): 59 s on 16 vCPUs (AMD EPYC).", "r²SCAN single points at the full cutoff, on the fine mesh with a search for lower electronic states, and on the coarse mesh, in our DFT code, 4 runs (96 to 97 atoms): 549 to 2,223 s each on 16 vCPUs (AMD EPYC, Intel Xeon).", "single points in PBEsol, RPBE, optB86b-vdW, in our DFT code, 2 runs (96 to 97 atoms): 85 to 643 s each on 8 vCPUs (AMD EPYC, Intel Xeon).", "relaxations of a reference crystal or molecule in each functional, in our DFT code, 8 runs (2 to 6 atoms): 7 to 43 s each on 8 vCPUs (AMD EPYC).", "a search for forms and paths with the learned potential PET-MAD-S 1.6, which only proposes structures (97 atoms): 758 s on 8 vCPUs (Intel Xeon).", "a stretch of the search for the lowest path, which is many r²SCAN relaxations and elastic bands, in our DFT code (97 atoms): 1,829 s on 16 vCPUs (AMD EPYC)."]}